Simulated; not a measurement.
{"material": "R-3m PtCoO₂(0001) on Fm-3m Rb₂PbCl₆(111)", "family": "metals on semiconductors and insulators", "design": {"substrate": "Rb2PbCl6", "film": "PtCoO2", "fit": 1}, "method": "One abrupt interface between two stoichiometric slabs in vacuum, at 0 K, with the film strained to the substrate. Indices are on the axes of each space group's standard setting. Each crystal was relaxed beforehand in r²SCAN+rVV10 in VASP. The learned potential PET-MAD ranked its faces and endings, and with D3 chose the arrangement, and but for magnetic metals and some other magnets set the film's thinning and inner displacements and each slab's far face, which DFT holds as they are. r²SCAN+rVV10 in our DFT code (PAW, 480 eV, dipole correction) relaxed up to 6 Å on each side of the interface, and the same atoms of each slab alone, for up to three pairs of endings. The values are those of the pair with the highest work of separation less the cost of its two cuts, which is the potential's less what the bare slabs gain in DFT. Band edges are those of the unstrained bulk crystals in HSE06, plus any spin–orbit shift from r²SCAN in VASP, lined up by the atoms' potentials in each slab's middle, and followed to the interface along any field there.", "check_against_measurements": {"summary": "The barriers were compared with published measurements on 249 pairs, whatever face was measured and with a pair's two barriers related by its measured gap, and were 0.45 eV off for electrons and 0.53 for holes (root mean square), with the largest misses on wide gaps. Their differences between two substrates under one metal beat predicting none, though for electrons only narrowly without the gaps of over 5 eV, but those between two metals on one substrate didn't: they were 0.44 eV off against 0.38, though 70% of those measured at 0.2 eV or more had the right sign. The works were compared with those of 62 pairs, mostly from liquid drops on ceramics or glass and then raised by 28% (the median by which the solid metals' calculated surface energies exceed their liquids' measured surface tensions), and were 0.76 J/m² too high on average, most of all on nitrides, SiC and diamond, and their differences were worse than predicting none (1.04 against 0.54 J/m²). The dipole is unchecked. Where two metals' barriers were calculated to differ by 0.65 eV or more, the measured difference was typically a third of that, so a ranking of metals is the calculation's, and may not hold in real contacts. The 25 electron barriers that were calculated at 0.6 eV or less, with 1.5 eV or more for holes, were 0.5 eV too low on average. About a fifth of the library was added after this comparison: most of its magnets, ordered alloys and semimetals, every crystal of over 24 atoms, and those with Pr, Nd or a noble gas. Eleven electron barriers with those metals, seven of them Cr's, were then 0.77 eV off, or 0.43 without Cr on BN, which was 2.2 eV too low. Three more were stopped unfinished.", "properties": {"electron barrier": {"bar": "missed, with an error in a change of substrate of 0.63 eV, against a bar of 0.40 and 1.31 for predicting no change", "least_change_taken_as_resolved": "0.65 eV"}, "hole barrier": {"bar": "missed, with an error in a change of substrate of 0.80 eV, against a bar of 0.40 and 1.71 for predicting no change", "least_change_taken_as_resolved": "0.8 eV"}}, "failed": {"a barrier's change between two metals on one substrate": "an error of 0.44 eV, against a bar of 0.40 and 0.38 for predicting no change", "work of separation": "an error in a change of 1.04 J/m², against a bar of 0.45 and 0.54 for predicting no change"}}, "known_limit": "Against measurements of liquid metals on crystals with a gap, this method's works of separation did worse than predicting no change. They are those of ideal, clean faces, and can be many times the measured ones, above all on diamond, SiC and nitrides. Our DFT code often warns that a k-mesh, which is shifted off Γ, lacks the crystal's symmetry. For 107 bulk crystals with that warning, the HSE06 gaps were within 0.1 eV of VASP's. Its effect on the slabs is untested.", "warnings": ["Nothing tests how far the two crystals would react in time, or whether this interface could be grown. Other faces, endings or oxygen contents can give very different values."], "caution": "Some of these results are doubtful; see the notes after them.", "substrate": {"formula": "Rb2PbCl6", "space_group": "Fm-3m", "lattice_lengths_A": [10.141, 10.141, 10.141], "face": "(111)", "cells_in_the_ending": 1, "outer_planes_before_relaxing": "RbCl₃, Pb at 1.5 Å, RbCl₃ at 2.9 Å", "on_the_relaxed_bare_face": "each element's outermost atom lies at a depth of 0.0 Å for Cl, 0.3 Å for Rb and 1.4 Å for Pb", "hse06_gap_eV": 2.28, "r2scan_rvv10_gap_without_spin_orbit_coupling_eV": 1.46, "spin_orbit_coupling_included": true, "bare_ionisation_energy_eV": 7.91, "bare_electron_affinity_eV": 5.63}, "film": {"formula": "PtCoO2", "space_group": "R-3m", "lattice_lengths_A": [2.815, 2.815, 17.819], "face": "(0001)", "cells_in_the_ending": 1, "outer_planes_before_relaxing": "Pt, O at 2.0 Å, Co at 3.0 Å", "on_the_relaxed_bare_face": "each element's outermost atom lies at a depth of 0.0 Å for Pt, 2.1 Å for O and 3.1 Å for Co", "note": "The lattice lengths are the unstrained crystal's, and the bare levels the strained film's.", "bare_work_function_eV": 5.64}, "fit": "7 cells of PtCoO₂(0001) on 1 of Rb₂PbCl₆(111), with [5-4-10] along [10-1], in 44.5 Å² and 92 atoms; the film is strained by −3.7% and −3.7% in the plane and +1.7% along its normal", "values": {"electron_barrier_eV": -0.16, "hole_barrier_eV": 2.44, "work_of_separation_J_per_m2": 2.13, "shortest_distance_across_A": 2.29, "interface_dipole_eV": 0.17}, "standard_errors": {"electron_barrier_eV": 0.2, "hole_barrier_eV": 0.2, "interface_dipole_eV": 0.2}, "definitions": {"electron_barrier_eV": "The substrate's conduction edge less the Fermi level.", "hole_barrier_eV": "The Fermi level less the substrate's valence edge.", "work_of_separation_J_per_m2": "The energy to part the interface into two relaxed slabs, with the film still strained.", "shortest_distance_across_A": "The shortest distance between an atom of the substrate and one of the film.", "interface_dipole_eV": "How far joining raises the film's levels against the substrate's, from where a common vacuum level puts them.", "standard_errors": "Rough allowances for tied endings, a field in a slab, charge in r²SCAN's bands or a semimetal's gap on the k-mesh. They aren't statistical, and leave out the method's own error."}, "search": ["the learned potential PET-MAD, with D3's dispersion, relaxed 32 placings of 2 pairs of endings, and has a work of separation of 2.00 J/m² for this one", "Rb₂PbCl₆ ends, before relaxing and in one cell of its face, in RbCl₃, Pb at 1.5 Å, RbCl₃ at 2.9 Å", "PtCoO₂ ends, before relaxing and in one cell of its face, in Pt, O at 2.0 Å, Co at 3.0 Å"], "other_endings": [], "bonding": "shortest distance across 2.29 Å (Pt–Cl, the film's atom first); contacts within 1.17 times their covalent radii and 0.7 Å of both atoms' shortest: Pt–Cl 6.7 per nm² at 2.29 Å, Pt–Rb 6.7 per nm² at 3.83 Å", "structure": {"cell_A": [[7.171, 0.0, 0.0], [-3.585, 6.21, 0.0], [0.0, 0.0, 48.0]], "symbols": "Rb Cl Cl Cl Pb Cl Cl Cl Rb Rb Cl Cl Cl Pb Cl Cl Cl Rb Rb Cl Cl Cl Pb Cl Cl Cl Rb Rb Cl Cl Cl Pb Cl Cl Cl Rb O Co O Pt O Co O Pt O Co O Pt O Co O Pt O Co O Pt O Co O Pt O Co O Pt O Co O Pt O Co O Pt O Co O Pt O Co O Pt O Co O Pt O Co O Pt O Co O Pt", "substrate_atoms": 36, "positions_from_the_learned_potential_A": [[0.0, 4.14, 7.34], [5.35, 1.05, 7.08], [3.58, 4.12, 7.06], [1.81, 1.06, 7.07], [0.0, 0.0, 8.48], [-1.81, 5.19, 10.0], [-0.0, 2.05, 10.0], [1.81, 5.19, 10.0], [3.59, 2.07, 10.05], [-0.0, 0.0, 12.95], [1.79, 3.1, 12.95], [3.59, 0.0, 12.95], [5.38, 3.1, 12.95], [3.59, 2.07, 14.42], [5.38, 1.04, 15.88], [3.59, 4.14, 15.88], [1.79, 1.04, 15.88], [0.0, 4.14, 15.88], [3.59, 2.07, 18.81], [-1.79, 5.17, 18.81], [0.0, 2.07, 18.81], [1.79, 5.17, 18.81], [-0.0, 4.14, 20.27], [1.79, 3.11, 21.73], [-0.0, 6.21, 21.73], [-1.79, 3.11, 21.73], [-0.0, 0.0, 21.74], [-0.0, 4.13, 24.39], [5.49, 1.28, 24.88], [3.29, 4.09, 24.9], [1.96, 0.78, 24.88], [3.58, 6.2, 26.4], [-1.89, 4.59, 28.63], [0.55, 2.26, 28.63], [1.34, 5.54, 28.64], [3.59, 2.05, 27.38], [4.61, 3.25, 40.94], [5.13, 1.77, 40.02], [5.64, 0.29, 38.96], [5.63, 0.29, 36.99], [5.64, 0.29, 34.99], [4.61, 3.25, 33.98], [5.12, 1.77, 33.02], [5.11, 1.77, 30.91], [2.57, 5.02, 40.94], [3.08, 3.54, 40.02], [3.59, 2.06, 38.96], [3.58, 2.06, 36.99], [3.59, 2.06, 34.99], [2.55, 5.02, 33.98], [3.07, 3.54, 33.02], [3.08, 3.54, 30.91], [2.05, 2.36, 40.94], [2.57, 0.88, 40.02], [-0.51, 5.61, 38.96], [-0.51, 5.61, 36.99], [-0.51, 5.6, 34.98], [2.04, 2.36, 33.98], [2.56, 0.88, 33.02], [2.57, 0.9, 30.91], [4.1, 0.59, 40.94], [1.03, 5.32, 40.02], [1.54, 3.84, 38.96], [1.54, 3.83, 36.99], [1.53, 3.84, 34.98], [4.1, 0.58, 33.98], [1.01, 5.31, 32.94], [1.05, 5.34, 30.89], [0.0, 4.13, 40.94], [0.52, 2.65, 40.02], [1.03, 1.18, 38.96], [1.02, 1.17, 36.99], [1.03, 1.17, 34.99], [-0.0, 4.13, 33.96], [0.51, 2.67, 32.94], [0.52, 2.63, 30.89], [-0.51, 1.47, 40.94], [-3.58, 6.2, 40.02], [4.1, 4.72, 38.96], [4.1, 4.72, 36.99], [4.09, 4.72, 34.99], [-0.51, 1.48, 33.98], [3.59, 6.2, 33.01], [3.58, 6.21, 30.93], [-2.04, 5.91, 40.94], [-1.53, 4.43, 40.02], [-1.02, 2.95, 38.96], [-1.02, 2.95, 36.99], [-1.02, 2.96, 34.98], [-2.05, 5.9, 33.98], [-1.53, 4.42, 32.94], [-1.57, 4.44, 30.89]], "relaxed_positions_A": [[0.0, 4.14, 7.34], [5.35, 1.05, 7.08], [3.58, 4.12, 7.06], [1.81, 1.06, 7.07], [0.0, 0.0, 8.48], [-1.81, 5.19, 10.0], [-0.0, 2.05, 10.0], [1.81, 5.19, 10.0], [3.59, 2.07, 10.05], [0.0, 0.0, 12.95], [1.79, 3.1, 12.95], [3.59, 0.0, 12.95], [5.38, 3.1, 12.95], [3.59, 2.07, 14.42], [5.38, 1.04, 15.88], [3.59, 4.14, 15.88], [1.79, 1.04, 15.88], [0.0, 4.14, 15.88], [3.59, 2.07, 18.81], [-1.79, 5.17, 18.81], [0.0, 2.07, 18.81], [1.79, 5.17, 18.81], [0.0, 4.14, 20.27], [1.79, 3.11, 21.73], [0.0, 6.21, 21.73], [-1.79, 3.11, 21.73], [0.0, 0.0, 21.74], [-0.0, 4.13, 24.4], [5.49, 1.28, 24.87], [3.31, 4.1, 24.87], [1.95, 0.81, 24.87], [3.58, 6.2, 26.39], [-1.91, 4.64, 28.63], [0.52, 2.23, 28.63], [1.39, 5.54, 28.63], [3.58, 2.06, 27.36], [4.62, 3.25, 40.94], [5.13, 1.77, 40.02], [5.64, 0.29, 38.97], [5.64, 0.29, 37.0], [5.64, 0.29, 34.98], [4.61, 3.24, 33.97], [5.12, 1.77, 32.99], [5.11, 1.77, 30.86], [2.57, 5.02, 40.94], [3.08, 3.54, 40.02], [3.59, 2.07, 38.97], [3.59, 2.06, 37.0], [3.58, 2.06, 34.98], [2.56, 5.02, 33.96], [3.07, 3.54, 32.99], [3.07, 3.53, 30.86], [2.06, 2.36, 40.94], [2.57, 0.88, 40.02], [-0.51, 5.61, 38.97], [-0.51, 5.61, 37.0], [-0.51, 5.6, 34.98], [2.05, 2.36, 33.97], [2.56, 0.88, 32.99], [2.57, 0.89, 30.86], [4.1, 0.59, 40.94], [1.03, 5.32, 40.02], [1.54, 3.84, 38.97], [1.54, 3.84, 37.0], [1.53, 3.84, 34.98], [4.1, 0.58, 33.97], [1.01, 5.31, 32.93], [1.05, 5.35, 30.89], [0.01, 4.14, 40.94], [0.52, 2.66, 40.02], [1.03, 1.18, 38.97], [1.03, 1.18, 37.0], [1.03, 1.17, 34.98], [-0.0, 4.13, 33.95], [0.52, 2.66, 32.93], [0.52, 2.62, 30.89], [-0.51, 1.48, 40.94], [-3.58, 6.21, 40.02], [4.1, 4.73, 38.97], [4.1, 4.72, 37.0], [4.09, 4.72, 34.98], [-0.51, 1.47, 33.96], [3.59, 6.2, 32.97], [3.59, 6.2, 30.91], [-2.04, 5.91, 40.94], [-1.53, 4.43, 40.02], [-1.02, 2.95, 38.97], [-1.02, 2.95, 37.0], [-1.02, 2.95, 34.98], [-2.05, 5.9, 33.96], [-1.53, 4.42, 32.93], [-1.57, 4.44, 30.89]], "largest_force_eV_per_A": 0.017}, "notes_on_the_results": {"warnings": ["The Fermi level has reached r²SCAN's own conduction band, whose carriers hold it back, so the barriers are less sure. The edges are read just behind the relaxed atoms.", "A negative barrier's size isn't reliable, since the edges were corrected after the charge had settled, and the k-mesh misses the band's extremum. It means that there is little or no barrier, and that the other is about the gap."]}, "run_times": ["structure search with the learned potential PET-MAD and D3 (92 atoms): 254 s on 16 vCPUs (AMD EPYC).", "r²SCAN+rVV10 potentials and edges of a bulk crystal in our DFT code (9 atoms): 5 s on 16 vCPUs (AMD EPYC).", "HSE06 band edges of a bulk crystal in our DFT code (9 atoms): 6 s on 16 vCPUs (AMD EPYC).", "r²SCAN+rVV10 relaxation of a slab in our DFT code, 3 runs (36 to 92 atoms): 26 to 673 s each on 16 vCPUs (AMD EPYC, Intel Xeon).", "r²SCAN+rVV10 single point of a slab in our DFT code, 3 runs (36 to 92 atoms): 61 to 345 s each on 16 vCPUs (AMD EPYC, Intel Xeon)."]}